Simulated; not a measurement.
{"film": "amorphous InGaZnO₄", "defect": "one H in an oxygen vacancy", "series": "Single H atoms in oxygen vacancies in amorphous InGaZnO₄, from site to site", "method": "Plane-wave PAW DFT in our DFT code, at the one k-point (¼, ¼, ¼) and at the film's own fixed lattice. r²SCAN found the structures, with the middle of a smooth cutoff at 330 eV in the searches and then at 540 eV. HSE06, DD-PBE0 and HISS are single points at those structures, at 510 eV. DD-PBE0 has 1/ε∞ = 0.276 of exact exchange, by the film's calculated ε∞, and HISS is a double range-separated hybrid. An even number of electrons was relaxed without spin, and then tested for a lower magnetic state in r²SCAN, but in the hybrids only at saddles with a narrow gap. \"HSE06, relaxed\" is no single point, but has each structure converged again in HSE06. At each charge DFT relaxed starting structures about the site, and for a full shell that stayed there a learned potential proposed more. The lowest form at the site was taken, which needn't be the lowest in the cell. Where hops were searched, it then settled, step by step, into any lower minimum that it reaches with its electrons kept, either over less than 0.2 eV or, if that minimum is no hop away, by a way no higher than its lowest hop. Values are for the settled form unless they say otherwise. Only forms with the H on metal were searched, and a hydroxyl beside trapped electrons may lie lower. Further electrons count as the defect's if a metal within 4.2 Å of the H has a good share of them, so their trap may be a new bond beside it. Some starts at −1 moved metals or an O by 1 to 3 Å to make room for one, and how fast such a form arises is unknown. The learned potential followed up only the first round of those starts, and only where that gave a new or lower form. A hop moves an O or H by over 1.5 Å to another site, or changes what an H is bonded to. It keeps any trapped electrons at every minimum and saddle on its way, and in r²SCAN has a barrier back of at least 0.15 eV. Its barrier is r²SCAN's highest saddle over the start, with no zero-point energy or correction for images. Where it has several, those within 0.1 eV of that one were tested too, and some lower ones, as where its prefactor is large. Its rate adds the waiting time over any of them that lengthens the wait by a quarter or more in some method. An untested one may still be the slowest. A rate is along that one way, and counts no time in any minimum but the start. A hop's end may fall further. A single hop may be undone, so these aren't the activation energies of diffusion. Climbing-image nudged elastic bands (NEBs) ran towards the likeliest neighbouring minima. A saddle was sought at each hump, and any that converged was relaxed down both sides, until saddles, or NEBs with no hump, joined the two ends, or a few rounds had run. The lowest hops found are given, with each sort of end in turn. Rates are from harmonic transition-state theory with quantum modes and no thermal expansion, times Skodje and Truhlar's tunnelling factor for a parabolic barrier. A prefactor is one saddle's rate divided by exp(−barrier/kT), so it includes the zero-point energy, which the barrier leaves out. Every method's rate has r²SCAN's prefactor, in which any other mode within 15 cm⁻¹ of zero counts as 15. The modes are the whole cell's, at the lower cutoff. Structures and charges are r²SCAN's. In, Ga and Zn count as bonded to O within 2.65, 2.35 and 2.5 Å, and to H within 2.45, 2.2 and 2.25. A bond to O is broken or made if it passes that by 0.15 Å on both sides. Coordinates are in Å from the O, the vacant site, the H or the middle of two H.", "film's_making": "The film is modelled by 8 cubic, periodic and stoichiometric cells of 168 atoms, with no surface and no hydrogen of their own. A learned potential cooled each from a melt, at 10 K/ps from 1,900 to 700 K, at no pressure. r²SCAN relaxed the cells to zero pressure, though a cube keeps a shear stress of about 1 GPa, and aged them: it put a vacancy (neutral, and +2) or a proton at each O, or a hydride beside each metal atom, relaxed, undid that and relaxed again, and kept any form that was over 0.04 eV lower with no O–O or metal–metal bond. A wider search can still find lower ones. A sputtered or ALD film isn't made so, and its structure may differ.", "known_errors": "At 34 sites r²SCAN's search was repeated with twice the effort and another seed. Of their 50 lowest barriers, 37 stayed within 0.05 eV. The rest moved by a median of 24%, and three several-fold, mostly as the defect began in another form. At the full cutoff and with opposite finite differences, 12 hops' r²SCAN prefactors moved by 0.08 of a decade (root mean square; 20%), but the harmonic approximation itself wasn't tested. Converged again in cells eight times as large, in r²SCAN at the lower cutoff, 61 barriers moved by 0.10 eV (root mean square; 12% of their mean), and most where the defect rearranges the film widely. Nine more had saddles whose filled level lay over r²SCAN's conduction edge or within 0.3 eV of it, and at least four of those ionised. Even with their electrons kept at the defect, the nine fell by 25% on average (17% in HSE06 at those structures), and two by over 75%. At the same structures, 31 r²SCAN barriers differed in VASP by 0.05 eV (root mean square; 6%). Against the RPA at the same structures, 36 barriers of defects with H were on average 12% lower in r²SCAN, and 7 to 8% in HSE06 and DD-PBE0, while HISS's scattered by 12%. For 24 of bare vacancies, the root mean square difference was 5% in HSE06 and DD-PBE0, 10% in r²SCAN and 14% in HISS.", "lab_check": "We found no measured barrier or rate that is known to be this defect's, so these values are unchecked. Models of films' anneals and transistors' drift that were built on like calculations have missed their tests against measurements.", "cell": {"atoms": "In24 Ga24 Zn24 O96", "side_Å": 12.92, "film's_density_g/cm³": 5.84}, "site": "cell 8, site 121 (GaZn2), an O that was chosen at random, apart from its cell's others", "charges": [{"charge": "+1", "start": {"vacant_O_site_in_the_perfect_film": {"its_metals_(and_how_many_O_each_has)": "Ga at 1.80 Å (4 O), Zn at 1.92 Å (4 O), Zn at 1.98 Å (5 O)", "Bader_charge_e": -1.31, "electron's_potential_energy_over_the_mean_at_O_eV": 0.68}, "hydrogen_is": "H on metal", "hydrogen": [{"nearest_O_Å": 2.707, "its_metals": "Ga at 1.60 Å (3 O)", "Bader_charge_e": -0.44}]}, "search": "36 relaxations at neighbouring places, 18 NEBs and 21 saddles", "hops": [{"hop": "H moves among the metals", "saddles_on_the_way": 1, "H_moves_Å": [2.35], "film's_change": {"furthest_move": "O by 0.82 Å", "move_over_0.5_Å": "4 O and 1 Ga", "bonds_broken": "1 In–O and 2 Zn–O", "bonds_made": "1 In–O, 1 Ga–O and 2 Zn–O"}, "saddle": {"its_unstable_mode_moves_most": "H", "hydrogen": [{"nearest_O_Å": 2.533, "its_metals": "Zn at 1.60 Å (3 O)", "Bader_charge_e": -0.42}], "atoms_within_3.5_Å_of_the_moving_H_xyz": "H 0.00 0.00 0.00; Zn -1.53 -0.12 0.44; O 1.36 -0.02 2.13; In 0.85 2.40 0.51; O 2.39 -1.13 -0.56; O -2.38 -0.76 -1.26; Ga 2.09 -1.44 1.21; O 1.63 1.83 -1.46; O -1.47 2.44 0.34; O -1.74 0.46 2.38; Zn -1.23 -2.35 -1.63; Ga 2.97 0.56 -1.36; Zn -0.12 -0.09 3.43", "imaginary_wavenumber_cm⁻¹": 165}, "end": {"hydrogen_is": "H on metal", "hydrogen": [{"nearest_O_Å": 2.589, "its_metals": "Zn at 1.72 Å (3 O), In at 1.86 Å (4 O)", "Bader_charge_e": -0.41}]}, "end_over_the_start_eV": {"r²SCAN": 0.34, "HSE06": 0.24, "DD-PBE0": 0.24, "HISS": 0.23, "HSE06, relaxed": 0.23}, "barrier_eV": {"r²SCAN": 0.66, "HSE06": 0.62, "DD-PBE0": 0.62, "HISS": 0.65, "HSE06, relaxed": 0.63}, "barrier's_range_across_methods": {"eV": 0.03, "percent_of_their_mean": 5}, "zero-point_change_eV": -0.01, "rates": {"100 °C": {"prefactor_THz": 3.0, "log10_of_the_rate_per_second": {"r²SCAN": 3.6, "HSE06": 4.1, "DD-PBE0": 4.0, "HISS": 3.6, "HSE06, relaxed": 4.0}, "range_in_decades": 0.4, "H's_rate_over_D's": 1.3}, "250 °C": {"prefactor_THz": 2.8, "log10_of_the_rate_per_second": {"r²SCAN": 6.1, "HSE06": 6.5, "DD-PBE0": 6.4, "HISS": 6.1, "HSE06, relaxed": 6.4}, "range_in_decades": 0.3, "H's_rate_over_D's": 1.2}, "400 °C": {"prefactor_THz": 2.8, "log10_of_the_rate_per_second": {"r²SCAN": 7.5, "HSE06": 7.8, "DD-PBE0": 7.8, "HISS": 7.5, "HSE06, relaxed": 7.8}, "range_in_decades": 0.2, "H's_rate_over_D's": 1.2}}}, {"hop": "from H on metal to a hydroxyl", "saddles_on_the_way": 1, "H_moves_Å": [2.06], "film's_change": {"furthest_move": "Zn by 0.95 Å", "move_over_0.5_Å": "2 Zn", "bonds_broken": "2 Zn–O", "bonds_made": "1 In–O, 1 Ga–O and 1 Zn–O"}, "saddle": {"its_unstable_mode_moves_most": "H", "hydrogen": [{"nearest_O_Å": 1.298, "next_O_Å": 3.03, "between_those_O_Å": 4.09, "nearest_O's_metals": "Ga at 1.88 Å (4 O), Zn at 2.17 Å (4 O), In at 2.21 Å (4 O)", "Bader_charge_e": 0.17}], "atoms_within_3.5_Å_of_the_moving_H_xyz": "H 0.00 0.00 0.00; O -0.92 -0.79 -0.47; Ga 1.61 1.01 0.43; Zn -0.63 0.49 -2.20; Ga -2.55 -0.43 0.38; O 2.65 -0.24 1.45; O 1.03 -0.36 -2.85; In -0.80 -2.99 -0.32; O -1.80 1.98 -1.63; Zn -1.43 2.85 0.04; O -2.84 1.34 0.69; O 2.78 1.40 -1.01; Zn 1.53 -0.43 3.04; O 0.30 -1.90 2.91", "imaginary_wavenumber_cm⁻¹": 1342}, "end": {"hydrogen_is": "a hydroxyl", "hydrogen": [{"nearest_O_Å": 0.972, "next_O_Å": 2.99, "between_those_O_Å": 3.28, "nearest_O's_metals": "Ga at 1.89 Å (4 O), In at 2.24 Å (5 O)", "Bader_charge_e": 0.58}], "trapped_electrons": {"of_the_highest_filled_level": "Ga with 3 O has 19% (and gains 0.70 e), Zn with 3 O has 19% (and gains 0.47 e)", "closest_of_those_metals": "Ga–Zn at 2.51 Å, against 3.29 in the perfect film"}}, "end_over_the_start_eV": {"r²SCAN": 0.33, "HSE06": 0.34, "DD-PBE0": 0.37, "HISS": 0.56, "HSE06, relaxed": 0.33}, "barrier_eV": {"r²SCAN": 1.23, "HSE06": 1.35, "DD-PBE0": 1.41, "HISS": 1.71, "HSE06, relaxed": 1.35}, "barrier's_range_across_methods": {"eV": 0.48, "percent_of_their_mean": 34}, "zero-point_change_eV": -0.12, "rates": {"100 °C": {"prefactor_THz": 6800.0, "log10_of_the_rate_per_second": {"r²SCAN": -0.8, "HSE06": -2.4, "DD-PBE0": -3.3, "HISS": -7.3, "HSE06, relaxed": -2.4}, "range_in_decades": 6.4, "H's_rate_over_D's": 4.8}, "250 °C": {"prefactor_THz": 1500.0, "log10_of_the_rate_per_second": {"r²SCAN": 3.3, "HSE06": 2.2, "DD-PBE0": 1.5, "HISS": -1.3, "HSE06, relaxed": 2.2}, "range_in_decades": 4.6, "H's_rate_over_D's": 2.4}, "400 °C": {"prefactor_THz": 860.0, "log10_of_the_rate_per_second": {"r²SCAN": 5.7, "HSE06": 4.8, "DD-PBE0": 4.3, "HISS": 2.1, "HSE06, relaxed": 4.8}, "range_in_decades": 3.6, "H's_rate_over_D's": 1.9}}}, {"hop": "H moves among the metals", "saddles_on_the_way": 1, "H_moves_Å": [1.88], "film's_change": {"furthest_move": "Ga by 1.03 Å", "move_over_0.5_Å": "2 Ga and 1 O", "bonds_broken": "1 Ga–O", "bonds_made": "1 Ga–O"}, "saddle": {"its_unstable_mode_moves_most": "Ga", "hydrogen": [{"nearest_O_Å": 2.688, "its_metals": "Ga at 1.71 Å (3 O)", "Bader_charge_e": -0.48}], "atoms_within_3.5_Å_of_the_moving_H_xyz": "H 0.00 0.00 0.00; Ga -1.50 -0.69 -0.43; Ga 2.12 0.56 -0.39; O -1.00 -1.56 -1.94; O -2.64 0.76 -0.31; Zn 0.46 1.94 1.95; O 2.63 -0.95 0.41; Zn 1.62 -1.06 2.08; O 1.83 2.17 0.46; Zn -1.50 2.42 -0.96; O -1.18 2.60 1.00; O 0.52 0.31 3.02; O -2.24 -2.11 0.50; O 0.46 -2.55 1.94; Zn -2.58 1.32 1.62; Zn -0.55 -0.21 -3.27; O -1.61 1.36 -2.61; O 2.65 0.89 -2.08", "imaginary_wavenumber_cm⁻¹": 127}, "end": {"hydrogen_is": "H on metal", "hydrogen": [{"nearest_O_Å": 2.651, "its_metals": "Ga at 1.59 Å (3 O)", "Bader_charge_e": -0.44}]}, "end_over_the_start_eV": {"r²SCAN": 0.8, "HSE06": 0.79, "DD-PBE0": 0.8, "HISS": 0.83, "HSE06, relaxed": 0.78}, "barrier_eV": {"r²SCAN": 1.37, "HSE06": 1.46, "DD-PBE0": 1.49, "HISS": 1.6, "HSE06, relaxed": 1.46}, "barrier's_range_across_methods": {"eV": 0.23, "percent_of_their_mean": 16}, "zero-point_change_eV": -0.07, "rates": {"100 °C": {"prefactor_THz": 630.0, "log10_of_the_rate_per_second": {"r²SCAN": -3.7, "HSE06": -4.9, "DD-PBE0": -5.3, "HISS": -6.8, "HSE06, relaxed": -4.9}, "range_in_decades": 3.1, "H's_rate_over_D's": 1.3}, "250 °C": {"prefactor_THz": 470.0, "log10_of_the_rate_per_second": {"r²SCAN": 1.5, "HSE06": 0.6, "DD-PBE0": 0.4, "HISS": -0.7, "HSE06, relaxed": 0.6}, "range_in_decades": 2.2, "H's_rate_over_D's": 1.2}, "400 °C": {"prefactor_THz": 400.0, "log10_of_the_rate_per_second": {"r²SCAN": 4.4, "HSE06": 3.7, "DD-PBE0": 3.5, "HISS": 2.6, "HSE06, relaxed": 3.7}, "range_in_decades": 1.7, "H's_rate_over_D's": 1.1}}}]}], "note_on_the_runs": "A run of rough relaxations has up to four, with the time of all and the steps of the longest.", "run_times": ["rough r²SCAN relaxations of a search, in our DFT code, 9 runs (168 atoms): 301 to 468 s each on 8 vCPUs (AMD EPYC).", "rough r²SCAN bands, with their saddles and descents, in our DFT code, 18 runs (168 atoms): 319 to 1,770 s each on 8 vCPUs (AMD EPYC).", "r²SCAN saddle search and single point, in our DFT code, 3 runs (168 atoms): 240 to 275 s each on 8 vCPUs (AMD EPYC).", "single points in HSE06, DD-PBE0, HISS, with the search for lower states, in our DFT code, 6 runs (168 atoms): 38 to 51 s each on one H200.", "HSE06 saddle search and single point, in our DFT code, 3 runs (168 atoms): 25 to 34 s each on one H200.", "r²SCAN relaxation and single point, in our DFT code, 3 runs (168 atoms): 205 to 271 s each on 8 vCPUs (AMD EPYC).", "HSE06 relaxation and single point, in our DFT code, 3 runs (168 atoms): 21 to 33 s each on one H200.", "the whole cell's rough r²SCAN force constants, by finite differences, in our DFT code, 4 runs (168 atoms): 162 to 192 s each on one H200."]}